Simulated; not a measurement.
{"series": "Clusters of 4 atoms on bare Ge(100), with buckled dimers (p(2×2))", "what_changes": "the metal", "about": "These values are gathered from the members' own records, and the series may have further members that aren't given here. A pair of members is compared in the methods that have both. The methods disagree on it if two put it in opposite orders, each by more than any stated margin, and it's otherwise too close to tell if one is within that margin. Signs are counted likewise. A percentage is null where the mean size is within the margin. Agreement between methods doesn't show that they're right.", "quantities": [{"quantity": "heaped less flat, for the whole cluster (positive if flat is lower), in eV", "methods_and_checks": ["Slab DFT in our DFT code, on the lowest flat and heaped clusters that a search with learned potentials and DFT found. Each semilocal method relaxed those, and any hybrid's or VASP's values are single points. A positive binding is a gain. One that breaks or much stretches a bond of the slab counts as reacted, and is used only where no other was found, or where most clusters react. A cluster is heaped if an atom sits on top of others, or stands over 1.2 Å above one and clearly further from the slab, so an upright one counts. Any other is called flat, and can be tilted, puckered or even three-dimensional. Either may be a saddle. This method missed our own marks against measurements. In r²SCAN+rVV10, dimers' binding on metals had a median error of 47% (0.09 eV; always guessing the measured median gives 34%), too strong in 6 of 14, with the right sign in 10 of 11 changes over 0.1 eV. Lone atoms' binding, nearly all on metals, had a median error of 26% (0.53 eV; always guessing the measured median gives 15%), too strong in 21 of 26, with the right sign in 48 of 62 changes over 0.1 eV. Whether the flat cluster of six is the lower gave the observed wetting in 50 of 59 pairs, and wrongly said 'wets' in 9 and 'does not wet' in 0, while guessing that metals alone are wetted gets 50. No nitride, silica or passivated face was among these. The search can miss a form's lowest cluster, and the slab, its mesh or a sheet's cell can be too small. A search of twice the effort from another seed, on 25 random pairs whose surface mostly stays intact, ended over 0.1 eV lower for 8 of 129 structures and as much higher for 1 (by at most 1.2 eV, or 11% of that one's binding against free atoms). It found 6 forms that the first hadn't, and missed 3. With a denser mesh (and a metal one layer thicker) or a wider sheet, the binding per atom of 12 clusters of four against free atoms moved by at most 0.09 eV (2%). Heaped less flat moved by at most 0.11 eV (10% of its mean size), but for one case whose new search missed the lowest heap, by 2.0 eV."], "members": [{"member": "Ag", "note": "Its heaped form reaches 1.4 Å deeper than the flat one, into the surface or a hollow of it, and so isn't a mound on top. In PBEsol and rev-vdW-DF2 its lone adatom is another, from a wider search. Its own record lists doubts.", "r²SCAN+rVV10": 0.77, "PBEsol": 0.57, "rev-vdW-DF2": 0.56, "HSE06+D3(BJ)": 0.67}, {"member": "Al", "note": "Its heaped form reaches 1.6 Å deeper than the flat one, into the surface or a hollow of it, and so isn't a mound on top. Its own record lists doubts.", "r²SCAN+rVV10": 1.19, "PBEsol": 0.98, "rev-vdW-DF2": 0.79, "HSE06+D3(BJ)": 0.79}, {"member": "Au", "note": "Its flat form's atoms differ in height by 1.1 Å, so that form isn't a level layer. A reacted structure lies 0.5 eV lower in r²SCAN+rVV10. In PBEsol and rev-vdW-DF2 its lone adatom is another, from a wider search. Its own record lists doubts.", "r²SCAN+rVV10": 0.55, "PBEsol": 0.59, "rev-vdW-DF2": 0.4, "HSE06+D3(BJ)": 0.59}, {"member": "Bi", "note": "In rev-vdW-DF2 its lone adatom is another, from a wider search. Its own record lists doubts.", "r²SCAN+rVV10": 0.31, "PBEsol": 0.3, "rev-vdW-DF2": 0.2, "HSE06+D3(BJ)": 0.37}, {"member": "Cu", "note": "Its heaped form reaches 2.3 Å deeper than the flat one, into the surface or a hollow of it, and so isn't a mound on top. In rev-vdW-DF2 its lone adatom is another, from a wider search. Its own record lists doubts.", "r²SCAN+rVV10": 0.26, "PBEsol": -0.05, "HSE06+D3(BJ)": 0.13}, {"member": "In", "note": "In rev-vdW-DF2 its lone adatom is another, from a wider search. Its own record lists doubts.", "r²SCAN+rVV10": 1.37, "PBEsol": 1.32, "rev-vdW-DF2": 1.03, "HSE06+D3(BJ)": 1.07}, {"member": "Mg", "note": "Its flat form's atoms differ in height by 1.9 Å, so that form isn't a level layer. Its heaped form reaches 0.9 Å deeper than the flat one, into the surface or a hollow of it, and so isn't a mound on top. Its own record lists doubts.", "r²SCAN+rVV10": 1.02, "PBEsol": 0.98, "rev-vdW-DF2": 0.71, "HSE06+D3(BJ)": 0.82}, {"member": "Nb", "note": "Its flat form's atoms differ in height by 1.6 Å, so that form isn't a level layer. Its heaped form reaches 1.1 Å deeper than the flat one, into the surface or a hollow of it, and so isn't a mound on top. Its own record lists doubts.", "r²SCAN+rVV10": 1.47, "PBEsol": 0.84, "rev-vdW-DF2": 0.92, "HSE06+D3(BJ)": 1.38}, {"member": "Sb", "note": "Its own record lists doubts.", "r²SCAN+rVV10": 0.34, "PBEsol": 0.33, "rev-vdW-DF2": 0.22, "HSE06+D3(BJ)": 0.42}, {"member": "Sn", "note": "Its flat form's atoms differ in height by 1.2 Å, so that form isn't a level layer. Its own record lists doubts.", "r²SCAN+rVV10": 1.21, "PBEsol": 1.12, "rev-vdW-DF2": 1.19, "HSE06+D3(BJ)": 1.23}, {"member": "Zn", "note": "Its own record lists doubts.", "r²SCAN+rVV10": 0.67, "PBEsol": 0.58, "rev-vdW-DF2": 0.58, "HSE06+D3(BJ)": 0.72}], "agreement": {"margin": 0.05, "all methods": {"on_each_member's_sign": {"agree": 10, "disagree": 0, "too_close_to_tell": 1}, "on_each_pair's_order": {"agree": 43, "disagree": 5, "too_close_to_tell": 7}}, "PBEsol against r²SCAN+rVV10": {"on_each_member's_sign": {"agree": 10, "disagree": 0, "too_close_to_tell": 1}, "on_each_pair's_order": {"agree": 44, "disagree": 4, "too_close_to_tell": 7}, "mean_difference": -0.145, "mean_absolute_difference_as_percent_of_the_mean_size": 18.3, "mean_absolute_difference_in_changes_between_members_as_percent_of_their_mean_size": 37.9}, "HSE06+D3(BJ) against r²SCAN+rVV10": {"on_each_member's_sign": {"agree": 11, "disagree": 0}, "on_each_pair's_order": {"agree": 49, "disagree": 1, "too_close_to_tell": 5}, "mean_difference": -0.0882, "mean_absolute_difference_as_percent_of_the_mean_size": 16.0, "mean_absolute_difference_in_changes_between_members_as_percent_of_their_mean_size": 34.8}, "rev-vdW-DF2 against r²SCAN+rVV10": {"on_each_member's_sign": {"agree": 10, "disagree": 0}, "on_each_pair's_order": {"agree": 39, "disagree": 3, "too_close_to_tell": 3}, "mean_difference": -0.23, "mean_absolute_difference_as_percent_of_the_mean_size": 25.8, "mean_absolute_difference_in_changes_between_members_as_percent_of_their_mean_size": 38.3}}}, {"quantity": "binding per atom, against lone adatoms, in eV", "methods_and_checks": ["Slab DFT in our DFT code, on the lowest flat and heaped clusters that a search with learned potentials and DFT found. Each semilocal method relaxed those, and any hybrid's or VASP's values are single points. A positive binding is a gain. One that breaks or much stretches a bond of the slab counts as reacted, and is used only where no other was found, or where most clusters react. A cluster is heaped if an atom sits on top of others, or stands over 1.2 Å above one and clearly further from the slab, so an upright one counts. Any other is called flat, and can be tilted, puckered or even three-dimensional. Either may be a saddle. This method missed our own marks against measurements. In r²SCAN+rVV10, dimers' binding on metals had a median error of 47% (0.09 eV; always guessing the measured median gives 34%), too strong in 6 of 14, with the right sign in 10 of 11 changes over 0.1 eV. Lone atoms' binding, nearly all on metals, had a median error of 26% (0.53 eV; always guessing the measured median gives 15%), too strong in 21 of 26, with the right sign in 48 of 62 changes over 0.1 eV. Whether the flat cluster of six is the lower gave the observed wetting in 50 of 59 pairs, and wrongly said 'wets' in 9 and 'does not wet' in 0, while guessing that metals alone are wetted gets 50. No nitride, silica or passivated face was among these. The search can miss a form's lowest cluster, and the slab, its mesh or a sheet's cell can be too small. A search of twice the effort from another seed, on 25 random pairs whose surface mostly stays intact, ended over 0.1 eV lower for 8 of 129 structures and as much higher for 1 (by at most 1.2 eV, or 11% of that one's binding against free atoms). It found 6 forms that the first hadn't, and missed 3. With a denser mesh (and a metal one layer thicker) or a wider sheet, the binding per atom of 12 clusters of four against free atoms moved by at most 0.09 eV (2%). Heaped less flat moved by at most 0.11 eV (10% of its mean size), but for one case whose new search missed the lowest heap, by 2.0 eV."], "members": [{"member": "Ag", "note": "Its heaped form reaches 1.4 Å deeper than the flat one, into the surface or a hollow of it, and so isn't a mound on top. In PBEsol and rev-vdW-DF2 its lone adatom is another, from a wider search. Its own record lists doubts.", "r²SCAN+rVV10": 0.38, "PBEsol": 0.3, "rev-vdW-DF2": 0.22, "HSE06+D3(BJ)": 0.43}, {"member": "Al", "note": "Its heaped form reaches 1.6 Å deeper than the flat one, into the surface or a hollow of it, and so isn't a mound on top. Its own record lists doubts.", "r²SCAN+rVV10": 0.48, "PBEsol": 0.52, "rev-vdW-DF2": 0.48, "HSE06+D3(BJ)": 0.52}, {"member": "Au", "note": "Its flat form's atoms differ in height by 1.1 Å, so that form isn't a level layer. A reacted structure lies 0.5 eV lower in r²SCAN+rVV10. In PBEsol and rev-vdW-DF2 its lone adatom is another, from a wider search. Its own record lists doubts.", "r²SCAN+rVV10": 0.21, "PBEsol": 0.17, "rev-vdW-DF2": 0.06, "HSE06+D3(BJ)": 0.27}, {"member": "Bi", "note": "In rev-vdW-DF2 its lone adatom is another, from a wider search. Its own record lists doubts.", "r²SCAN+rVV10": 0.58, "PBEsol": 0.58, "rev-vdW-DF2": 0.44, "HSE06+D3(BJ)": 0.67}, {"member": "Cu", "note": "In r²SCAN+rVV10 the lone adatom has sunk into the surface, while 4 of the 4 atoms of the cluster that the energies use lie over 1.5 Å higher. So its bindings against lone adatoms include the cost of bringing those up, and don't say how atoms bind when they meet on top of the surface. Its heaped form reaches 2.3 Å deeper than the flat one, into the surface or a hollow of it, and so isn't a mound on top. In rev-vdW-DF2 its lone adatom is another, from a wider search. Its own record lists doubts.", "r²SCAN+rVV10": -0.06, "PBEsol": -0.25, "rev-vdW-DF2": -0.14, "HSE06+D3(BJ)": 0.1}, {"member": "In", "note": "In rev-vdW-DF2 its lone adatom is another, from a wider search. Its own record lists doubts.", "r²SCAN+rVV10": 0.35, "PBEsol": 0.27, "rev-vdW-DF2": 0.11, "HSE06+D3(BJ)": 0.35}, {"member": "Mg", "note": "Its flat form's atoms differ in height by 1.9 Å, so that form isn't a level layer. Its heaped form reaches 0.9 Å deeper than the flat one, into the surface or a hollow of it, and so isn't a mound on top. Its own record lists doubts.", "r²SCAN+rVV10": 0.12, "PBEsol": 0.1, "rev-vdW-DF2": 0.06, "HSE06+D3(BJ)": 0.2}, {"member": "Nb", "note": "Its flat form's atoms differ in height by 1.6 Å, so that form isn't a level layer. Its heaped form reaches 1.1 Å deeper than the flat one, into the surface or a hollow of it, and so isn't a mound on top. Its own record lists doubts.", "r²SCAN+rVV10": 0.31, "rev-vdW-DF2": 0.43, "HSE06+D3(BJ)": 0.57}, {"member": "Sb", "note": "Its own record lists doubts.", "r²SCAN+rVV10": 0.58, "PBEsol": 0.58, "rev-vdW-DF2": 0.42, "HSE06+D3(BJ)": 0.68}, {"member": "Sn", "note": "Its flat form's atoms differ in height by 1.2 Å, so that form isn't a level layer. Its own record lists doubts.", "r²SCAN+rVV10": 0.38, "rev-vdW-DF2": 0.33}, {"member": "Zn", "note": "Its own record lists doubts.", "r²SCAN+rVV10": 0.19, "PBEsol": 0.22, "rev-vdW-DF2": 0.09, "HSE06+D3(BJ)": 0.21}]}, {"quantity": "energy per atom over the bulk metal, in eV", "methods_and_checks": ["Slab DFT in our DFT code, on the lowest flat and heaped clusters that a search with learned potentials and DFT found. Each semilocal method relaxed those, and any hybrid's or VASP's values are single points. A positive binding is a gain. One that breaks or much stretches a bond of the slab counts as reacted, and is used only where no other was found, or where most clusters react. A cluster is heaped if an atom sits on top of others, or stands over 1.2 Å above one and clearly further from the slab, so an upright one counts. Any other is called flat, and can be tilted, puckered or even three-dimensional. Either may be a saddle. This method missed our own marks against measurements. In r²SCAN+rVV10, dimers' binding on metals had a median error of 47% (0.09 eV; always guessing the measured median gives 34%), too strong in 6 of 14, with the right sign in 10 of 11 changes over 0.1 eV. Lone atoms' binding, nearly all on metals, had a median error of 26% (0.53 eV; always guessing the measured median gives 15%), too strong in 21 of 26, with the right sign in 48 of 62 changes over 0.1 eV. Whether the flat cluster of six is the lower gave the observed wetting in 50 of 59 pairs, and wrongly said 'wets' in 9 and 'does not wet' in 0, while guessing that metals alone are wetted gets 50. No nitride, silica or passivated face was among these. The search can miss a form's lowest cluster, and the slab, its mesh or a sheet's cell can be too small. A search of twice the effort from another seed, on 25 random pairs whose surface mostly stays intact, ended over 0.1 eV lower for 8 of 129 structures and as much higher for 1 (by at most 1.2 eV, or 11% of that one's binding against free atoms). It found 6 forms that the first hadn't, and missed 3. With a denser mesh (and a metal one layer thicker) or a wider sheet, the binding per atom of 12 clusters of four against free atoms moved by at most 0.09 eV (2%). Heaped less flat moved by at most 0.11 eV (10% of its mean size), but for one case whose new search missed the lowest heap, by 2.0 eV."], "members": [{"member": "Ag", "note": "Its heaped form reaches 1.4 Å deeper than the flat one, into the surface or a hollow of it, and so isn't a mound on top. In PBEsol and rev-vdW-DF2 its lone adatom is another, from a wider search. Its own record lists doubts.", "r²SCAN+rVV10": 0.48, "PBEsol": 0.46, "rev-vdW-DF2": 0.42}, {"member": "Al", "note": "Its heaped form reaches 1.6 Å deeper than the flat one, into the surface or a hollow of it, and so isn't a mound on top. Its own record lists doubts.", "r²SCAN+rVV10": 0.26, "PBEsol": 0.29, "rev-vdW-DF2": 0.23}, {"member": "Au", "note": "Its flat form's atoms differ in height by 1.1 Å, so that form isn't a level layer. A reacted structure lies 0.5 eV lower in r²SCAN+rVV10. In PBEsol and rev-vdW-DF2 its lone adatom is another, from a wider search. Its own record lists doubts.", "r²SCAN+rVV10": 0.47, "PBEsol": 0.41, "rev-vdW-DF2": 0.38}, {"member": "Cu", "note": "Its heaped form reaches 2.3 Å deeper than the flat one, into the surface or a hollow of it, and so isn't a mound on top. In rev-vdW-DF2 its lone adatom is another, from a wider search. Its own record lists doubts.", "r²SCAN+rVV10": 0.75, "PBEsol": 0.73, "rev-vdW-DF2": 0.66}, {"member": "Mg", "note": "Its flat form's atoms differ in height by 1.9 Å, so that form isn't a level layer. Its heaped form reaches 0.9 Å deeper than the flat one, into the surface or a hollow of it, and so isn't a mound on top. Its own record lists doubts.", "r²SCAN+rVV10": -0.24, "PBEsol": -0.17, "rev-vdW-DF2": -0.19}, {"member": "Nb", "note": "Its flat form's atoms differ in height by 1.6 Å, so that form isn't a level layer. Its heaped form reaches 1.1 Å deeper than the flat one, into the surface or a hollow of it, and so isn't a mound on top. Its own record lists doubts.", "r²SCAN+rVV10": 0.74, "PBEsol": 0.8, "rev-vdW-DF2": 0.79}, {"member": "Zn", "note": "Its own record lists doubts.", "r²SCAN+rVV10": 0.25, "PBEsol": 0.29, "rev-vdW-DF2": 0.15}], "agreement": {"margin": 0.04, "all methods": {"on_each_member's_sign": {"agree": 7, "disagree": 0}, "on_each_pair's_order": {"agree": 18, "disagree": 0, "too_close_to_tell": 3}}, "PBEsol against r²SCAN+rVV10": {"on_each_member's_sign": {"agree": 7, "disagree": 0}, "on_each_pair's_order": {"agree": 18, "disagree": 0, "too_close_to_tell": 3}, "mean_difference": 0.0143, "mean_absolute_difference_as_percent_of_the_mean_size": 9.4, "mean_absolute_difference_in_changes_between_members_as_percent_of_their_mean_size": 14.6}, "rev-vdW-DF2 against r²SCAN+rVV10": {"on_each_member's_sign": {"agree": 7, "disagree": 0}, "on_each_pair's_order": {"agree": 18, "disagree": 0, "too_close_to_tell": 3}, "mean_difference": -0.0386, "mean_absolute_difference_as_percent_of_the_mean_size": 14.7, "mean_absolute_difference_in_changes_between_members_as_percent_of_their_mean_size": 18.9}}}]}